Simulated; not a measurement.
{"material": "P-6m2 WN(10-10) on Fm-3m MgO(100)", "family": "metals on semiconductors and insulators", "design": {"substrate": "MgO", "film": "WN", "fit": 1}, "method": "One abrupt interface between two stoichiometric slabs in vacuum, at 0 K, with the film strained to the substrate. Indices are on the axes of each space group's standard setting. Each crystal was relaxed beforehand in r²SCAN+rVV10 in VASP. The learned potential PET-MAD ranked its faces and endings, and with D3 chose the arrangement, and but for magnetic metals and some other magnets set the film's thinning and inner displacements and each slab's far face, which DFT holds as they are. r²SCAN+rVV10 in our DFT code (PAW, 480 eV, dipole correction) relaxed up to 6 Å on each side of the interface, and the same atoms of each slab alone, for up to three pairs of endings. The values are those of the pair with the highest work of separation less the cost of its two cuts, which is the potential's less what the bare slabs gain in DFT. Band edges are those of the unstrained bulk crystals in HSE06, plus any spin–orbit shift from r²SCAN in VASP, lined up by the atoms' potentials in each slab's middle, and followed to the interface along any field there.", "check_against_measurements": {"summary": "The barriers were compared with published measurements on 249 pairs, whatever face was measured and with a pair's two barriers related by its measured gap, and were 0.45 eV off for electrons and 0.53 for holes (root mean square), with the largest misses on wide gaps. Their differences between two substrates under one metal beat predicting none, though for electrons only narrowly without the gaps of over 5 eV, but those between two metals on one substrate didn't: they were 0.44 eV off against 0.38, though 70% of those measured at 0.2 eV or more had the right sign. The works were compared with those of 62 pairs, mostly from liquid drops on ceramics or glass and then raised by 28% (the median by which the solid metals' calculated surface energies exceed their liquids' measured surface tensions), and were 0.76 J/m² too high on average, most of all on nitrides, SiC and diamond, and their differences were worse than predicting none (1.04 against 0.54 J/m²). The dipole is unchecked. Where two metals' barriers were calculated to differ by 0.65 eV or more, the measured difference was typically a third of that, so a ranking of metals is the calculation's, and may not hold in real contacts. The 25 electron barriers that were calculated at 0.6 eV or less, with 1.5 eV or more for holes, were 0.5 eV too low on average. About a fifth of the library was added after this comparison: most of its magnets, ordered alloys and semimetals, every crystal of over 24 atoms, and those with Pr, Nd or a noble gas. Eleven electron barriers with those metals, seven of them Cr's, were then 0.77 eV off, or 0.43 without Cr on BN, which was 2.2 eV too low. Three more were stopped unfinished.", "properties": {"electron barrier": {"bar": "missed, with an error in a change of substrate of 0.63 eV, against a bar of 0.40 and 1.31 for predicting no change", "least_change_taken_as_resolved": "0.65 eV"}, "hole barrier": {"bar": "missed, with an error in a change of substrate of 0.80 eV, against a bar of 0.40 and 1.71 for predicting no change", "least_change_taken_as_resolved": "0.8 eV"}}, "failed": {"a barrier's change between two metals on one substrate": "an error of 0.44 eV, against a bar of 0.40 and 0.38 for predicting no change", "work of separation": "an error in a change of 1.04 J/m², against a bar of 0.45 and 0.54 for predicting no change"}}, "known_limit": "Against measurements of liquid metals on crystals with a gap, this method's works of separation did worse than predicting no change. They are those of ideal, clean faces, and can be many times the measured ones, above all on diamond, SiC and nitrides. Our DFT code often warns that a k-mesh, which is shifted off Γ, lacks the crystal's symmetry. For 107 bulk crystals with that warning, the HSE06 gaps were within 0.1 eV of VASP's. Its effect on the slabs is untested.", "warnings": ["Nothing tests how far the two crystals would react in time, or whether this interface could be grown. Other faces, endings or oxygen contents can give very different values."], "substrate": {"formula": "MgO", "space_group": "Fm-3m", "lattice_lengths_A": [4.185, 4.185, 4.185], "face": "(100)", "cells_in_the_ending": 1, "outer_planes_before_relaxing": "MgO, MgO at 2.1 Å", "on_the_relaxed_bare_face": "each element's outermost atom lies at a depth of 0.0 Å for O and 0.0 Å for Mg", "hse06_gap_eV": 6.69, "r2scan_rvv10_gap_without_spin_orbit_coupling_eV": 5.78, "spin_orbit_coupling_included": false, "bare_ionisation_energy_eV": 6.4, "bare_electron_affinity_eV": -0.29}, "film": {"formula": "WN", "space_group": "P-6m2", "lattice_lengths_A": [2.845, 2.845, 2.888], "face": "(10-10)", "cells_in_the_ending": 1, "outer_planes_before_relaxing": "N, W at 0.8 Å, N at 2.5 Å", "on_the_relaxed_bare_face": "each element's outermost atom lies at a depth of 0.0 Å for N and 0.7 Å for W", "note": "The lattice lengths are the unstrained crystal's, and the bare levels the strained film's.", "bare_work_function_eV": 5.08}, "fit": "1 cell of WN(10-10) on 1 of MgO(100), with [0001] along [011], in 8.8 Å² and 28 atoms; the film is strained by +4.0% and +2.5% in the plane and −2.1% along its normal", "values": {"electron_barrier_eV": 3.11, "hole_barrier_eV": 3.58, "work_of_separation_J_per_m2": 1.87, "shortest_distance_across_A": 2.08, "interface_dipole_eV": 2.25}, "standard_errors": {}, "definitions": {"electron_barrier_eV": "The substrate's conduction edge less the Fermi level.", "hole_barrier_eV": "The Fermi level less the substrate's valence edge.", "work_of_separation_J_per_m2": "The energy to part the interface into two relaxed slabs, with the film still strained.", "shortest_distance_across_A": "The shortest distance between an atom of the substrate and one of the film.", "interface_dipole_eV": "How far joining raises the film's levels against the substrate's, from where a common vacuum level puts them."}, "search": ["the learned potential PET-MAD, with D3's dispersion, relaxed 32 placings, and has a work of separation of 1.94 J/m² for this one", "MgO ends, before relaxing and in one cell of its face, in MgO, MgO at 2.1 Å", "WN ends, before relaxing and in one cell of its face, in N, W at 0.8 Å, N at 2.5 Å"], "other_endings": [], "bonding": "shortest distance across 2.08 Å (N–Mg, the film's atom first); contacts within 1.17 times their covalent radii and 0.7 Å of both atoms' shortest: N–Mg 11.4 per nm² at 2.08 Å, W–O 11.4 per nm² at 2.64 Å", "structure": {"cell_A": [[2.959, 0.0, 0.0], [0.0, 2.959, 0.0], [0.0, 0.0, 43.2]], "symbols": "Mg O Mg O Mg O Mg O Mg O Mg O Mg O Mg O Mg O W N W N W N W N W N", "substrate_atoms": 18, "positions_from_the_learned_potential_A": [[2.96, 2.96, 7.13], [1.48, 1.48, 7.11], [1.48, 1.48, 9.22], [2.96, 2.96, 9.24], [2.96, 2.96, 11.31], [1.48, 1.48, 11.33], [1.48, 1.48, 13.41], [0.0, 2.96, 13.41], [0.0, 0.0, 15.5], [1.48, 1.48, 15.5], [1.48, 1.48, 17.6], [2.96, 0.0, 17.6], [0.0, 0.0, 19.7], [1.48, 1.48, 19.67], [1.48, 1.48, 21.8], [0.0, 0.0, 21.76], [0.0, 2.96, 23.89], [1.48, 1.48, 23.86], [1.47, 1.49, 36.09], [0.0, 0.02, 35.44], [1.48, 0.02, 33.82], [2.95, 1.5, 32.98], [1.47, 1.49, 31.38], [2.94, 0.01, 30.59], [1.47, 0.01, 28.96], [0.01, 1.49, 28.22], [1.48, 1.49, 26.58], [2.96, 0.0, 25.98]], "relaxed_positions_A": [[2.96, 2.96, 7.13], [1.48, 1.48, 7.11], [1.48, 1.48, 9.22], [2.96, 2.96, 9.24], [2.96, 2.96, 11.31], [1.48, 1.48, 11.33], [1.48, 1.48, 13.41], [0.0, 2.96, 13.41], [0.0, 0.0, 15.5], [1.48, 1.48, 15.5], [1.48, 1.48, 17.6], [2.96, 0.0, 17.6], [-0.0, 0.0, 19.7], [1.48, 1.48, 19.7], [1.48, 1.48, 21.8], [-0.0, 0.0, 21.8], [-0.0, 2.96, 23.89], [1.48, 1.48, 23.92], [1.49, 1.48, 36.09], [0.02, 0.0, 35.45], [1.5, 0.0, 33.82], [2.96, 1.48, 32.98], [1.48, 1.48, 31.38], [2.96, 0.0, 30.59], [1.48, 0.0, 28.92], [0.02, 1.48, 28.21], [1.48, 1.48, 26.56], [2.96, -0.0, 25.98]], "largest_force_eV_per_A": 0.04}, "run_times": ["structure search with the learned potential PET-MAD and D3 (28 atoms): 55 s on 16 vCPUs (Intel Xeon).", "r²SCAN+rVV10 potentials and edges of a bulk crystal in our DFT code (2 atoms): 6 s on 16 vCPUs (Intel Xeon).", "HSE06 band edges of a bulk crystal in our DFT code (2 atoms): 4 s on 16 vCPUs (AMD EPYC).", "r²SCAN+rVV10 relaxation of a slab in our DFT code, 3 runs (10 to 28 atoms): 16 to 82 s each on 16 vCPUs (AMD EPYC).", "r²SCAN+rVV10 single point of a slab in our DFT code, 3 runs (10 to 28 atoms): 10 to 30 s each on 16 vCPUs (AMD EPYC)."]}